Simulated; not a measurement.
{"property": "how strain changes a point defect's energies", "host": "4H-SiC", "formula": "SiC", "defect": "Be on a site of C", "symbol": "Be_C", "method": "Plane-wave PAW DFT, in a supercell of 400 sites with one k-point at Γ, Gaussian smearing of 0.01 eV and no symmetry, at 0 K and without vibrations, dispersion or spin–orbit coupling. Each charge starts from its own lowest site, structure and spin, which a search of many sites, rebonded shapes and random moves had found in r²SCAN and HSE06, without strain. HSE06 relaxed the atoms to 0.005 eV/Å without strain, and to 0.01 at each strain of the series. DD-r²SCAN and r²SCAN each moved the atoms again, without strain. Each method has its own lattice and elastic constants, and its cutoff's middle is 390 eV in HSE06, 450 eV in DD-r²SCAN and 450 eV in r²SCAN. DD-r²SCAN is a dielectric-dependent global hybrid on r²SCAN, whose 15.1% of exact exchange is the inverse of r²SCAN's optical permittivity. G₀W₀ gives only the slope of the host's gap, on r²SCAN's orbitals and lattice and among 6×6×2 k-points. Each relaxed cell was searched for lower electronic states, with an open shell's net spin held. A strained one starts from the unstrained structure and magnetic order, so another form may come lower under strain. Dipoles come from the stress less the perfect supercell's, averaged over the defect's own symmetry. Charged formation energies have Kumagai and Oba's correction, with r²SCAN's static permittivity and its slope in the strain. Their dipoles take the band edge's own slope, in place of the program's estimated offset.", "known_error": "Against measurements, and as a share of their mean size, HSE06 missed the volumes of 12 dopants in Si, Ge, GaAs and diamond by 20% on average, the pressure shifts of 16 levels in Si, Ge, GaAs and InP by 19%, and the traceless dipoles of 6 defects in Si and diamond by 26%, with every clear sign right. Most of those levels' shifts are largely the band's own. No other host was checked, and so no oxide or nitride.", "definitions": "Strain and stress are positive in tension. The conventional cell's a lies along x and its b in the plane of x and y, and tensors are listed as xx, yy, zz, yz, xz and xy. The elastic dipole is minus the formation energy's slope in the strain, with the atoms' chemical potentials fixed. The relaxation volume is that energy's slope in the pressure, where 1 Å³ is 6.24 meV/GPa. It's the crystal's change of volume at a fixed number of sites. An atom's listed neighbours are only its nearest, and may leave out bonds that are over about a tenth longer. A charged defect's values depend on where its electrons go, and have the Fermi level tied to the valence band's top unless they name the conduction band. Where a strain splits either edge, dipoles and slopes take its mean, while the series takes the highest valence state and the lowest conduction one. Under biaxial strain the crystal is a film on the named plane with a free face, and under uniaxial stress a bar along the named direction with free sides, both by linear elasticity. Planes or directions that are alike in HSE06 are listed apart where another method tells them apart. They may be alike only by chance. Otherwise that method's state has less symmetry, or a slight distortion was averaged away in HSE06, and then which of them is singled out is arbitrary. Slopes are for the printed orientation under each equivalent plane or direction. The series takes at each sign the one that lowers the energy most, as if the defect could turn. Each charge is oriented and turned by itself, so the difference of two charges' printed slopes needn't be a level's. The values hold only for the printed form and its copies under the host's symmetry. Any form on an unlike site or along an unlike bond (basal instead of along c, or the reverse) wasn't strained, though it can lie close in energy and have slopes of the other sign.", "notes": ["At the charge 0: The search met a lower arrangement of the same atoms, as another defect or with the host rebuilt, so this one is only metastable.", "At the charge 0: Another spin lay close in the search, so the spin is uncertain.", "At the charge -2: The search met a lower arrangement of the same atoms, as another defect or with the host rebuilt, so this one is only metastable.", "By the search it can also take the charge +2, +3 and +4, at which it wasn't strained.", "In DD-r²SCAN and r²SCAN the dipole of the charge -1 has other axes than in HSE06, so that state has turned or taken another distortion.", "At a biaxial strain of +2% in HSE06, the charge -1 may have changed its form, as its energy is 76 meV lower than the stresses account for."], "host_crystal": {"space_group": "P6_3mc", "a_b_c_Å": {"HSE06": [3.073, 3.073, 10.056], "DD-r²SCAN": [3.069, 3.069, 10.048], "r²SCAN": [3.078, 3.078, 10.077]}, "volume_per_atom_Å3": {"HSE06": 10.28, "DD-r²SCAN": 10.25, "r²SCAN": 10.33}, "bulk_modulus_GPa": {"HSE06": 233, "DD-r²SCAN": 235, "r²SCAN": 227}, "elastic_constants_in_HSE06_GPa": {"C11": 528, "C12": 115, "C13": 58, "C33": 577, "C44": 171, "C66": 207}, "band_gap_eV": {"HSE06": 3.15, "DD-r²SCAN": 3.51, "r²SCAN": 2.61}, "gap_under_pressure_meV_per_GPa": {"HSE06": 2.4, "DD-r²SCAN": 3.0, "r²SCAN": 2.2, "G₀W₀": 4.4}, "dipole_to_add_per_unit_charge_for_the_conduction_band_in_HSE06_eV": [-2.6, -2.6, 6.7, 0.0, 0.0, 0.0]}, "states": [{"charge": 0, "net_spin_μB": 2, "structure_in_HSE06": {"point_group_within_0.04_Å": "3m", "in_words": "One Be has 4 Si at 1.98 to 2.06 Å, and lies on a site of C, which in the perfect crystal has 4 neighbours at a mean 1.88 Å. The largest moments, in μB, are 0.35 on Be, 0.26 on Si, 0.26 on Si and 0.26 on Si.", "nearest_atoms_Å": ["Be 0.00 0.00 0.00", "Si 0.00 0.00 -1.98", "Si 0.00 1.91 0.79", "Si 1.65 -0.95 0.79", "Si -1.65 -0.95 0.79"]}, "Bader_charges_and_volumes_in_HSE06": "Be +1.29 e and 2.8 Å³; the perfect host's C -2.87 e and 16.3 Å³; the perfect host's Si +2.87 e and 4.3 Å³", "elastic_dipole_eV": {"HSE06": [9.4, 9.4, 21.0, 0.0, 0.0, 0.0], "DD-r²SCAN": [9.6, 9.6, 21.4, 0.0, 0.0, 0.0], "r²SCAN": [9.5, 9.5, 20.7, 0.0, 0.0, 0.0]}, "relaxation_volume_Å3": {"HSE06": 9.2, "DD-r²SCAN": 9.3, "r²SCAN": 9.4}, "slopes_of_the_formation_energy": {"meV_per_%_of_biaxial_strain": {"(0 0 1)": {"HSE06": -146, "DD-r²SCAN": -153, "r²SCAN": -152}}, "meV_per_%_of_strain_under_uniaxial_stress": {"[1 0 0], [1 1 0], [0 1 0]": {"HSE06": -58, "DD-r²SCAN": -61, "r²SCAN": -61}}}}, {"charge": -1, "net_spin_μB": 1, "structure_in_HSE06": {"point_group_within_0.04_Å": "m", "in_words": "One Be has 4 Si at 1.97 to 2.02 Å, and lies on a site of C, which in the perfect crystal has 4 neighbours at a mean 1.88 Å. The largest moments, in μB, are 0.19 on Si, 0.18 on Si and 0.17 on Be.", "nearest_atoms_Å": ["Be 0.00 0.00 0.00", "Si -1.59 -0.91 0.70", "Si 0.05 0.03 -1.97", "Si 0.11 1.88 0.72", "Si 1.68 -0.83 0.72"]}, "Bader_charges_and_volumes_in_HSE06": "Be +1.32 e and 2.5 Å³", "elastic_dipole_eV": {"HSE06": [13.4, 8.0, 20.9, -0.3, -0.5, 4.6], "DD-r²SCAN": [16.1, 6.5, 20.6, 1.0, 0.0, 0.0], "r²SCAN": [15.7, 6.8, 19.5, 1.5, 0.0, 0.0]}, "relaxation_volume_Å3": {"HSE06": 9.8, "DD-r²SCAN": 9.9, "r²SCAN": 9.9}, "relaxation_volume_with_the_Fermi_level_at_the_conduction_band_Å3": {"HSE06": 9.4, "DD-r²SCAN": 9.4, "r²SCAN": 9.5}, "slopes_of_the_formation_energy": {"meV_per_%_of_biaxial_strain": {"(0 0 1)": {"HSE06": -173, "DD-r²SCAN": -189, "r²SCAN": -190}}, "meV_per_%_of_strain_under_uniaxial_stress": {"[1 0 0]": {"HSE06": -101, "DD-r²SCAN": -132, "r²SCAN": -129}, "[1 1 0]": {"HSE06": -101, "DD-r²SCAN": -47, "r²SCAN": -49}, "[0 1 0]": {"HSE06": -3, "DD-r²SCAN": -47, "r²SCAN": -49}}}}, {"charge": -2, "net_spin_μB": 0, "structure_in_HSE06": {"point_group_within_0.1_Å": "3m", "in_words": "One Be has 4 Si at 1.95 Å, and lies on a site of C, which in the perfect crystal has 4 neighbours at a mean 1.88 Å.", "nearest_atoms_Å": ["Be 0.00 0.00 0.00", "Si 0.00 1.84 0.63", "Si 1.59 -0.92 0.63", "Si 0.00 0.00 -1.95", "Si -1.59 -0.92 0.63"]}, "Bader_charges_and_volumes_in_HSE06": "Be +1.33 e and 2.3 Å³", "elastic_dipole_eV": {"HSE06": [13.1, 13.1, 20.8, 0.0, 0.0, 0.0], "DD-r²SCAN": [13.4, 13.4, 21.3, 0.0, 0.0, 0.0], "r²SCAN": [12.8, 12.8, 20.7, 0.0, 0.0, 0.0]}, "relaxation_volume_Å3": {"HSE06": 10.8, "DD-r²SCAN": 11.0, "r²SCAN": 10.9}, "relaxation_volume_with_the_Fermi_level_at_the_conduction_band_Å3": {"HSE06": 10.1, "DD-r²SCAN": 10.0, "r²SCAN": 10.2}, "slopes_of_the_formation_energy": {"meV_per_%_of_biaxial_strain": {"(0 0 1)": {"HSE06": -220, "DD-r²SCAN": -230, "r²SCAN": -219}}, "meV_per_%_of_strain_under_uniaxial_stress": {"[1 0 0], [1 1 0], [0 1 0]": {"HSE06": -87, "DD-r²SCAN": -92, "r²SCAN": -88}}}}], "levels": [{"transition": "(0/-1)", "above_the_valence_band_eV": {"HSE06": 1.73, "DD-r²SCAN": 1.9, "r²SCAN": 1.38}, "growth_of_its_distance_from_the_valence_band_meV_per_GPa": {"HSE06": 4, "DD-r²SCAN": 4, "r²SCAN": 3}, "growth_of_its_distance_from_the_conduction_band_meV_per_GPa": {"HSE06": -1, "DD-r²SCAN": -1, "r²SCAN": -1}}, {"transition": "(-1/-2)", "above_the_valence_band_eV": {"HSE06": 2.3, "DD-r²SCAN": 2.49, "r²SCAN": 1.97}, "growth_of_its_distance_from_the_valence_band_meV_per_GPa": {"HSE06": 7, "DD-r²SCAN": 7, "r²SCAN": 6}, "growth_of_its_distance_from_the_conduction_band_meV_per_GPa": {"HSE06": -4, "DD-r²SCAN": -4, "r²SCAN": -4}}], "agreement_of_the_methods": "Each of the defect's volumes and slopes has 3 methods. Of the 15 that aren't close to zero, they agree on every sign, and their range is a median 5% of the largest size. They agree on the order of the charges' volumes.", "series_in_HSE06": {"hydrostatic_pressure": {"volume_change_%": [-1.5, 0.0, 1.5], "pressure_GPa": [3.6, 0.0, -3.38], "band_gap_eV": [3.154, 3.146, 3.137], "charge_0": {"change_in_formation_energy_meV": [200, 0, -199], "mean_distance_from_Be_to_its_4_nearest_Si_Å": [2.031, 2.043, 2.055]}, "charge_-1": {"change_in_formation_energy_meV": [212, 0, -212], "mean_distance_from_Be_to_its_4_nearest_Si_Å": [1.98, 1.991, 2.003]}, "charge_-2": {"change_in_formation_energy_meV": [235, 0, -235], "mean_distance_from_Be_to_its_4_nearest_Si_Å": [1.935, 1.946, 1.957]}, "(0/-1)_above_the_valence_band_eV": [1.741, 1.728, 1.715], "(-1/-2)_above_the_valence_band_eV": [2.321, 2.298, 2.275]}, "biaxial_strain_on_(0 0 1)": {"strain_%": [-2.0, -1.0, 0.0, 1.0, 2.0], "stress_GPa": [-13.71, -6.58, 0.0, 6.06, 11.62], "volume_change_per_unit_strain": 1.8, "band_gap_eV": [2.986, 3.073, 3.146, 3.145, 3.042], "rise_of_the_valence_top_beyond_its_mean_slope_meV": [14, 3, 0, 62, 158], "charge_0": {"change_in_formation_energy_meV": [256, 137, 0, -153, -320], "mean_distance_from_Be_to_its_4_nearest_Si_Å": [2.015, 2.029, 2.043, 2.058, 2.073]}, "charge_-1": {"change_in_formation_energy_meV": [306, 163, 0, -240, -649], "mean_distance_from_Be_to_its_4_nearest_Si_Å": [1.965, 1.978, 1.991, 2.005, 2.021]}, "charge_-2": {"change_in_formation_energy_meV": [395, 209, 0, -347, -767], "mean_distance_from_Be_to_its_4_nearest_Si_Å": [1.921, 1.933, 1.946, 1.959, 1.972]}, "(0/-1)_above_the_valence_band_eV": [1.777, 1.754, 1.728, 1.641, 1.399], "(-1/-2)_above_the_valence_band_eV": [2.388, 2.344, 2.298, 2.191, 2.18]}, "uniaxial_stress_along_[1 0 0]_unless_another_is_named": {"strain_%": [-1.0, 0.0, 1.0], "stress_GPa": [-5.12, 0.0, 4.87], "volume_change_per_unit_strain": 0.71, "band_gap_eV": [3.04, 3.146, 3.068], "rise_of_the_valence_top_beyond_its_mean_slope_meV": [55, 0, 50], "charge_0": {"change_in_formation_energy_meV": [50, 0, -64], "mean_distance_from_Be_to_its_4_nearest_Si_Å": [2.037, 2.043, 2.049]}, "charge_-1": {"direction": ["[0 1 0]", null, "[1 0 0]"], "change_in_formation_energy_meV": [-58, 0, -173], "mean_distance_from_Be_to_its_4_nearest_Si_Å": [1.986, 1.991, 1.996]}, "charge_-2": {"change_in_formation_energy_meV": [-25, 0, -188], "mean_distance_from_Be_to_its_4_nearest_Si_Å": [1.941, 1.946, 1.951]}, "(0/-1)_above_the_valence_band_eV": [1.62, 1.728, 1.619], "(-1/-2)_above_the_valence_band_eV": [2.331, 2.298, 2.283]}}, "run_times": ["HSE06 relaxation and search for lower states of the perfect supercell, in the DFT code (400 atoms): 36 s on one H200.", "HSE06 relaxation and search for lower states, in the DFT code, 3 runs (400 atoms): 2,387 to 2,650 s each on 16 vCPUs (AMD EPYC 9755).", "HSE06 relaxations and searches for lower states under strain of the perfect supercell, in the DFT code, 4 runs (400 atoms): 63 to 113 s each on one H200.", "HSE06 relaxations and searches for lower states under strain, in the DFT code, 3 runs (400 atoms): 6,469 to 16,534 s each on 16 vCPUs (AMD EPYC, Intel Xeon).", "HSE06 relaxation and search for lower states, in the DFT code (400 atoms): 68 s on one H100.", "DD-r²SCAN relaxation and search for lower states of the perfect supercell, in the DFT code (400 atoms): 45 s on one H100.", "DD-r²SCAN relaxation and search for lower states, in the DFT code, 3 runs (400 atoms): 48 to 118 s each on one H100.", "r²SCAN relaxation and search for lower states of the perfect supercell, in the DFT code (400 atoms): 122 s on 16 vCPUs (AMD EPYC).", "r²SCAN relaxation and search for lower states, in the DFT code, 3 runs (400 atoms): 176 to 1,533 s each on 16 vCPUs (AMD EPYC, Intel Xeon)."]}